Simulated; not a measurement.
{"property": "how strain changes a point defect's energies", "host": "α-quartz", "formula": "SiO2", "defect": "an interstitial Fe", "symbol": "Fe_i", "method": "Plane-wave PAW DFT, in a supercell of 144 sites with one k-point away from Γ, Gaussian smearing of 0.01 eV and no symmetry, at 0 K and without vibrations, dispersion or spin–orbit coupling. Each charge starts from its own lowest site, structure and spin, which a search of many sites, rebonded shapes and random moves had found in r²SCAN and HSE06, without strain. HSE06 relaxed the atoms to 0.005 eV/Å without strain, and to 0.01 at each strain of the series. DD-r²SCAN and r²SCAN each moved the atoms again, without strain. Each method has its own lattice and elastic constants, and its cutoff's middle is 510 eV in HSE06, 570 eV in DD-r²SCAN and 570 eV in r²SCAN. DD-r²SCAN is a dielectric-dependent global hybrid on r²SCAN, whose 41.7% of exact exchange is the inverse of r²SCAN's optical permittivity. G₀W₀ gives only the slope of the host's gap, on r²SCAN's orbitals and lattice and among 4×4×2 k-points, and warned that its gap or screening isn't converged. Each relaxed cell was searched for lower electronic states, with an open shell's net spin held. A strained one starts from the unstrained structure and magnetic order, so another form may come lower under strain. Dipoles come from the stress less the perfect supercell's, averaged over the defect's own symmetry. Charged formation energies have Kumagai and Oba's correction, with r²SCAN's static permittivity and its slope in the strain. Their dipoles take the band edge's own slope, in place of the program's estimated offset.", "known_error": "Against measurements, and as a share of their mean size, HSE06 missed the volumes of 12 dopants in Si, Ge, GaAs and diamond by 20% on average, the pressure shifts of 16 levels in Si, Ge, GaAs and InP by 19%, and the traceless dipoles of 6 defects in Si and diamond by 26%, with every clear sign right. Most of those levels' shifts are largely the band's own. No other host was checked, and so no oxide or nitride.", "definitions": "Strain and stress are positive in tension. The conventional cell's a lies along x and its b in the plane of x and y, and tensors are listed as xx, yy, zz, yz, xz and xy. The elastic dipole is minus the formation energy's slope in the strain, with the atoms' chemical potentials fixed. The relaxation volume is that energy's slope in the pressure, where 1 Å³ is 6.24 meV/GPa. It's the crystal's change of volume at a fixed number of sites. An atom's listed neighbours are only its nearest, and may leave out bonds that are over about a tenth longer. A charged defect's values depend on where its electrons go, and have the Fermi level tied to the valence band's top unless they name the conduction band. Where a strain splits either edge, dipoles and slopes take its mean, while the series takes the highest valence state and the lowest conduction one. Under biaxial strain the crystal is a film on the named plane with a free face, and under uniaxial stress a bar along the named direction with free sides, both by linear elasticity. Slopes are for the printed orientation under each equivalent plane or direction. The series takes at each sign the one that lowers the energy most, as if the defect could turn. Each charge is oriented and turned by itself, so the difference of two charges' printed slopes needn't be a level's. The values hold only for the printed form and its copies under the host's symmetry. Any form on an unlike site or along an unlike bond wasn't strained, though it can lie close in energy and have slopes of the other sign.", "notes": ["In this host relaxation volumes, and the slopes that follow from them, can depend on the supercell's size. In r²SCAN a larger supercell changed 5 of 14 tested states' relaxation volumes in this host by 12 to 26%.", "A charged state's volume from the pressure series' energies is rough in this host. A level that involves a strongly relaxed state can depend on the cell. ", "By the search it can also take the charge -2, -1 and 0, at which it wasn't strained.", "All the methods share a supercell and k-point that needn't have the host's symmetry. Where an unpaired electron has nearly equal orbitals to choose from, that can pick one or turn the dipole.", "In HSE06 the relaxation volume of the charge +2 is 0.4 Å³ by the energies at the two pressures, against 2.7 by the stress, so it's unsure or changes quickly with the volume."], "host_crystal": {"space_group": "P3_221", "a_b_c_Å": {"HSE06": [4.982, 4.982, 5.467], "DD-r²SCAN": [4.904, 4.904, 5.392], "r²SCAN": [4.919, 4.919, 5.416]}, "volume_per_atom_Å3": {"HSE06": 13.06, "DD-r²SCAN": 12.48, "r²SCAN": 12.61}, "bulk_modulus_GPa": {"HSE06": 32, "DD-r²SCAN": 36, "r²SCAN": 38}, "elastic_constants_in_HSE06_GPa": {"C11": 87, "C12": -3, "C13": 7, "C14": 20, "C24": -20, "C33": 94, "C44": 55, "C56": 20, "C66": 45}, "band_gap_eV": {"HSE06": 7.7, "DD-r²SCAN": 10.63, "r²SCAN": 6.61}, "gap_under_pressure_meV_per_GPa": {"HSE06": 105.0, "DD-r²SCAN": 129.0, "r²SCAN": 93.1, "G₀W₀": 77.2}, "dipole_to_add_per_unit_charge_for_the_conduction_band_in_HSE06_eV": [3.5, 3.5, 3.0, 0.0, 0.0, 0.0]}, "states": [{"charge": 2, "net_spin_μB": 4, "structure_in_HSE06": {"point_group_within_0.04_Å": "1", "in_words": "One Fe lies between the sites, with 2 O at 2.00 Å and 3 O at 2.24 to 2.33 Å. The host's other largest moves are O by 0.39 Å and O by 0.34 Å. The largest moments, in μB, are 3.68 on Fe.", "nearest_atoms_Å": ["Fe 0.00 0.00 0.00", "O 1.68 -1.09 0.04", "O -1.80 0.82 -0.34", "O 1.47 0.97 1.38", "O 0.15 1.62 -1.68", "O -1.48 -0.69 1.58", "O 0.14 -1.56 -1.87"]}, "Bader_charges_and_volumes_in_HSE06": "Fe +1.51 e and 11.2 Å³; the perfect host's O -1.68 e and 18.2 Å³; the perfect host's Si +3.35 e and 2.7 Å³", "elastic_dipole_eV": {"HSE06": [2.8, 0.4, -2.2, 0.0, 0.5, -2.2], "DD-r²SCAN": [3.3, 0.8, -1.7, -0.3, 0.7, -2.4], "r²SCAN": [3.3, 0.7, -1.0, -0.2, 0.8, -2.2]}, "relaxation_volume_Å3": {"HSE06": 2.7, "DD-r²SCAN": 4.3, "r²SCAN": 5.0}, "relaxation_volume_with_the_Fermi_level_at_the_conduction_band_Å3": {"HSE06": 36.3, "DD-r²SCAN": 45.6, "r²SCAN": 34.8}, "slopes_of_the_formation_energy": {"meV_per_%_of_biaxial_strain": {"(0 0 1)": {"HSE06": -36, "DD-r²SCAN": -43, "r²SCAN": -42}}, "meV_per_%_of_strain_under_uniaxial_stress": {"[1 0 0]": {"HSE06": -30, "DD-r²SCAN": -34, "r²SCAN": -34}, "[1 1 0]": {"HSE06": 11, "DD-r²SCAN": 16, "r²SCAN": 15}, "[0 1 0]": {"HSE06": -32, "DD-r²SCAN": -37, "r²SCAN": -34}}}}, {"charge": 1, "net_spin_μB": 3, "structure_in_HSE06": {"point_group_within_0.04_Å": "1", "in_words": "One Fe lies between the sites, with 4 O at 2.11 to 2.12 Å. The largest moments, in μB, are 2.86 on Fe.", "nearest_atoms_Å": ["Fe 0.00 0.00 0.00", "O -1.70 0.74 -1.04", "O 1.70 1.05 0.70", "O 1.70 -1.04 -0.72", "O -1.69 -0.74 1.03"]}, "Bader_charges_and_volumes_in_HSE06": "Fe +0.85 e and 15.4 Å³", "elastic_dipole_eV": {"HSE06": [4.5, 1.2, 1.3, 0.2, -0.1, 0.1], "DD-r²SCAN": [5.0, 1.6, 1.6, 0.1, -0.1, 0.1], "r²SCAN": [4.7, 1.6, 1.8, 0.0, 0.0, 0.0]}, "relaxation_volume_Å3": {"HSE06": 12.1, "DD-r²SCAN": 12.5, "r²SCAN": 11.7}, "relaxation_volume_with_the_Fermi_level_at_the_conduction_band_Å3": {"HSE06": 29.0, "DD-r²SCAN": 33.1, "r²SCAN": 26.7}, "slopes_of_the_formation_energy": {"meV_per_%_of_biaxial_strain": {"(0 0 1)": {"HSE06": -55, "DD-r²SCAN": -63, "r²SCAN": -60}}, "meV_per_%_of_strain_under_uniaxial_stress": {"[1 0 0]": {"HSE06": -43, "DD-r²SCAN": -46, "r²SCAN": -43}, "[1 1 0]": {"HSE06": -19, "DD-r²SCAN": -19, "r²SCAN": -16}, "[0 1 0]": {"HSE06": -17, "DD-r²SCAN": -16, "r²SCAN": -16}}}}], "levels": [{"transition": "(+2/+1)", "above_the_valence_band_eV": {"HSE06": 3.66, "DD-r²SCAN": 5.83, "r²SCAN": 2.61}, "growth_of_its_distance_from_the_valence_band_meV_per_GPa": {"HSE06": 59, "DD-r²SCAN": 51, "r²SCAN": 42}, "growth_of_its_distance_from_the_conduction_band_meV_per_GPa": {"HSE06": 46, "DD-r²SCAN": 78, "r²SCAN": 51}}], "agreement_of_the_methods": "Each of the defect's volumes and slopes has 3 methods. Of the 14 that aren't close to zero, they agree on every sign, and their range is a median 18% of the largest size. They agree on the order of the charges' volumes.", "series_in_HSE06": {"hydrostatic_pressure": {"volume_change_%": [-1.5, 0.0, 1.5], "pressure_GPa": [0.52, 0.0, -0.45], "band_gap_eV": [7.754, 7.702, 7.649], "charge_+2": {"change_in_formation_energy_meV": [8, 0, 5], "the_same_at_the_conduction_band_meV": [111, 0, -102], "mean_distance_from_Fe_to_its_3_nearest_O_Å": [2.078, 2.081, 2.082]}, "charge_+1": {"change_in_formation_energy_meV": [36, 0, -30], "the_same_at_the_conduction_band_meV": [88, 0, -83], "mean_distance_from_Fe_to_its_4_nearest_O_Å": [2.115, 2.118, 2.121]}, "(+2/+1)_above_the_valence_band_eV": [3.685, 3.656, 3.622]}, "biaxial_strain_on_(0 0 1)": {"strain_%": [-2.0, -1.0, 0.0, 1.0, 2.0], "stress_GPa": [-1.82, -0.88, 0.0, 0.78, 1.53], "volume_change_per_unit_strain": 1.85, "band_gap_eV": [7.834, 7.768, 7.702, 7.633, 7.55], "rise_of_the_valence_top_beyond_its_mean_slope_meV": [-1, -1, 0, 4, 21], "charge_+2": {"change_in_formation_energy_meV": [75, 35, 0, -22, -8], "the_same_at_the_conduction_band_meV": [339, 166, 0, -160, -313], "mean_distance_from_Fe_to_its_3_nearest_O_Å": [2.071, 2.076, 2.081, 2.085, 2.087]}, "charge_+1": {"change_in_formation_energy_meV": [117, 56, 0, -48, -77], "the_same_at_the_conduction_band_meV": [249, 121, 0, -117, -229], "mean_distance_from_Fe_to_its_4_nearest_O_Å": [2.11, 2.114, 2.118, 2.122, 2.125]}, "(+2/+1)_above_the_valence_band_eV": [3.698, 3.677, 3.656, 3.631, 3.587]}, "uniaxial_stress_along_[1 0 0]_unless_another_is_named": {"strain_%": [-1.0, 0.0, 1.0], "stress_GPa": [-0.8, 0.0, 0.8], "volume_change_per_unit_strain": 0.89, "band_gap_eV": [7.733, 7.702, 7.657], "rise_of_the_valence_top_beyond_its_mean_slope_meV": [0, 0, 13], "charge_+2": {"direction": ["[1 1 0]", null, "[0 1 0]"], "change_in_formation_energy_meV": [-12, 0, -3], "the_same_at_the_conduction_band_meV": [49, 0, -93], "mean_distance_from_Fe_to_its_3_nearest_O_Å": [2.083, 2.081, 2.09]}, "charge_+1": {"direction": ["[0 1 0]", null, "[1 0 0]"], "change_in_formation_energy_meV": [17, 0, -28], "the_same_at_the_conduction_band_meV": [48, 0, -73], "mean_distance_from_Fe_to_its_4_nearest_O_Å": [2.117, 2.118, 2.12]}, "(+2/+1)_above_the_valence_band_eV": [3.686, 3.656, 3.631]}}, "run_times": ["HSE06 relaxation and search for lower states of the perfect supercell, in the DFT code (144 atoms): 24 s on one H200.", "HSE06 relaxation and search for lower states, in the DFT code, 2 runs (145 atoms): 32 to 40 s each on one H200.", "HSE06 relaxations and searches for lower states under strain of the perfect supercell, in the DFT code, 2 runs (144 atoms): 36 to 37 s each on one H100.", "HSE06 relaxations and searches for lower states under strain of the perfect supercell, in the DFT code, 3 runs (144 atoms): 38 to 68 s each on one H200.", "HSE06 relaxations and searches for lower states under strain, in the DFT code, 2 runs (145 atoms): 202 to 230 s each on one H200.", "DD-r²SCAN relaxation and search for lower states of the perfect supercell, in the DFT code (144 atoms): 47 s on one H200.", "DD-r²SCAN relaxation and search for lower states, in the DFT code, 2 runs (145 atoms): 60 to 72 s each on one H200.", "r²SCAN relaxation and search for lower states of the perfect supercell, in the DFT code (144 atoms): 97 s on 8 vCPUs (AMD EPYC).", "r²SCAN relaxation and search for lower states, in the DFT code, 2 runs (145 atoms): 1,026 to 1,046 s each on 8 vCPUs (Intel Xeon)."]}